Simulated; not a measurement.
{"material": "R3m BaTiO₃(11-20) on Pmc2₁ InGaN₂(100) [wurtzite (11-20)]", "family": "junctions of semiconductors and insulators", "design": {"substrate": "InGaN2", "film": "BaTiO3 R3m", "fit": 1}, "method": "One abrupt interface between two stoichiometric slabs in vacuum, at 0 K, with the film strained to the substrate. The bulk runs that line the slabs up are on that build too, but HSE06's edges are from an earlier one, and keep the places that they have there against the middle of r²SCAN+rVV10's gap. Indices are on the axes of each space group's standard setting. Each crystal was relaxed beforehand in r²SCAN+rVV10 in VASP. The learned potential PET-MAD ranked its faces and endings, and with D3 chose the arrangement, and but for magnetic metals and some other magnets set the film's thinning and inner displacements and each slab's far face, which DFT at first holds as they are. On earlier builds of our DFT code (PAW, 480 eV, dipole correction), r²SCAN+rVV10 first relaxed up to 6 Å on each side of the interface, and the same atoms of each slab alone, for up to three pairs of endings. The reported pair is the one that then had the highest work of separation less the cost of its two cuts, which is the potential's less what the bare slabs gain in DFT. Our DFT code's own optimiser moved every atom of the film, in the joined cell and alone, and the substrate's outer layers in the joined cell. The bare substrate stayed as it was. Band edges are those of the unstrained bulk crystals in HSE06, plus any spin–orbit shift, lined up by the atoms' potentials in each slab's middle, and followed to the interface along any field there. The spin–orbit shifts of InGaN₂ and BaTiO₃ are from r²SCAN in VASP.", "check_against_measurements": {"summary": "The valence offsets were compared with published measurements on 103 pairs, whatever face was measured, and the conduction offsets on 40, many of them derived from measured gaps. They were 0.91 and 0.93 eV off (root mean square). Half of the valence offsets were within 0.38 eV, but 19 missed by over 1 eV, and the worst by 3.9 eV. Sorted afterwards, those with a face that is said to be made neutral by a partly filled plane, or with a warning of a field, did no better than predicting no change, and those with a gap of over 6 eV were about 1.2 eV off. The work and the dipole are unchecked. About a fifth of the library was added after this comparison: most of its magnets, ordered alloys and semimetals, every crystal of over 24 atoms, and those with Pr, Nd or a noble gas.", "properties": {"valence offset": {"bar": "missed, with a mean error in a change of 0.92 eV, against a bar of 0.35 and 1.76 for predicting no change", "least_change_taken_as_resolved": "0.95 eV"}, "conduction offset": {"bar": "missed, with a mean error in a change of 0.70 eV, against a bar of 0.35 and 1.42 for predicting no change", "least_change_taken_as_resolved": "0.95 eV"}}}, "warnings": ["Under this face, InGaN₂'s ordered cell has planes with unlike shares of In and Ga, where a random alloy's are alike. So its bare levels and the values belong to this ordering and ending, and needn't be the alloy's.", "InGaN₂ is a small ordered cell, which stands for a crystal whose mixed atoms are usually disordered. Its gap and band edges may differ from a random one's by a few tenths of an eV.", "Nothing tests how far the two crystals would react in time, or whether this interface could be grown. Other faces, endings or oxygen contents can give very different values."], "caution": "Some of these results are doubtful; see the notes after them.", "substrate": {"formula": "InGaN2", "space_group": "Pmc2_1", "lattice_lengths_A": [3.341, 5.848, 5.45], "face": "(100)", "cells_in_the_ending": 1, "outer_planes_before_relaxing": "Ga₂N₂, In₂N₂ at 1.7 Å", "on_the_relaxed_bare_face": "each element's outermost atom lies at a depth of 0.0 Å for N, 0.3 Å for Ga and 1.6 Å for In", "hse06_gap_eV": 1.59, "r2scan_rvv10_gap_without_spin_orbit_coupling_eV": 0.84, "spin_orbit_coupling_included": true, "bare_ionisation_energy_eV": 6.7, "bare_electron_affinity_eV": 5.1}, "film": {"formula": "BaTiO3", "space_group": "R3m", "lattice_lengths_A": [5.654, 5.654, 6.944], "face": "(11-20)", "cells_in_the_ending": 1, "outer_planes_before_relaxing": "O, BaTiO at 1.4 Å, O₂ at 2.8 Å (the cut goes through a plane of O₂, and leaves it partly filled, with O)", "on_the_relaxed_bare_face": "each element's outermost atom lies at a depth of 0.0 Å for O, 1.0 Å for Ba and 1.3 Å for Ti", "note": "The lattice lengths are the unstrained crystal's, and the bare levels the strained film's.", "hse06_gap_eV": 3.67, "r2scan_rvv10_gap_without_spin_orbit_coupling_eV": 2.59, "spin_orbit_coupling_included": true, "bare_ionisation_energy_eV": 7.16, "bare_electron_affinity_eV": 3.49}, "fit": "3 cells of BaTiO₃(11-20) on 2 of InGaN₂(100), with [1-102] along [001], in 63.7 Å² and 217 atoms; the film is strained by −2.5% and −3.8% in the plane, and started at +1.7% along its normal", "values": {"valence_offset_eV": -1.92, "conduction_offset_eV": 0.15, "work_of_separation_J_per_m2": 1.4, "shortest_distance_across_A": 1.9, "interface_dipole_eV": -1.46, "alignment": "straddling (type I), with the lower conduction edge in InGaN₂ and the higher valence edge in InGaN₂"}, "standard_errors": {}, "definitions": {"valence_offset_eV": "The film's valence edge less the substrate's.", "conduction_offset_eV": "The film's conduction edge less the substrate's.", "work_of_separation_J_per_m2": "The energy to part the interface into two relaxed slabs, with the film still strained.", "shortest_distance_across_A": "The shortest distance between an atom of the substrate and one of the film.", "interface_dipole_eV": "How far joining raises the film's levels against the substrate's, from where a common vacuum level puts them."}, "search": ["the learned potential PET-MAD, with D3's dispersion, relaxed 32 placings of 2 pairs of endings, and has a work of separation of 1.34 J/m² for this one", "InGaN₂ ends, before relaxing and in one cell of its face, in Ga₂N₂, In₂N₂ at 1.7 Å", "BaTiO₃ ends, before relaxing and in one cell of its face, in O, BaTiO at 1.4 Å, O₂ at 2.8 Å (the cut goes through a plane of O₂, and leaves it partly filled, with O)", "InGaN₂'s indices are on its ordered cell's axes, and its (100) is the (11-20) face of its parent wurtzite"], "other_endings": ["ranked 0.69 J/m² behind, while the films were nearly rigid, was the pair with InGaN₂ ending in In₂N₂, Ga₂N₂ at 1.7 Å", "only the first pair of endings had its film freed, so the others' values aren't given"], "bonding": "shortest distance across 1.90 Å (O–Ga, the film's atom first); contacts within 1.17 times their covalent radii and 0.7 Å of both atoms' shortest: O–Ga 4.7 per nm² at 1.90–1.97 Å, Ba–N 4.7 per nm² at 2.81–2.96 Å, Ba–Ga 1.6 per nm² at 3.20 Å", "structure": {"cell_A": [[5.45, 0.0, 0.0], [0.0, 11.697, 0.0], [0.0, 0.0, 56.0]], "symbols": "In In N N Ga Ga N N In In N N Ga Ga N N In In N N Ga Ga N N In In N N Ga Ga N N In In N N Ga Ga N N In In N N Ga Ga N N In In N N Ga Ga N N In In N N Ga Ga N N In In N N Ga Ga N N In In N N Ga Ga N N In In N N Ga Ga N N In In N N Ga Ga N N In In N N Ga Ga N N In In N N Ga Ga N N O Ba Ti O O O Ba Ti O O O Ba Ti O O O Ba Ti O O O Ba Ti O O O Ba Ti O O O Ba Ti O O O Ba Ti O O O Ba Ti O O O Ba Ti O O O Ba Ti O O O Ba Ti O O O Ba Ti O O O Ba Ti O O O Ba Ti O O O Ba Ti O O O Ba Ti O O O Ba Ti O O O Ba Ti O O O Ba Ti O O O Ba Ti O O", "substrate_atoms": 112, "positions_from_the_learned_potential_A": [[0.11, 4.96, 6.7], [2.84, 0.89, 6.7], [2.16, 4.76, 6.59], [4.89, 1.09, 6.59], [2.73, 3.87, 8.21], [0.0, 1.98, 8.21], [4.67, 3.75, 8.2], [1.95, 2.1, 8.2], [0.0, 4.83, 9.91], [2.73, 1.01, 9.91], [2.18, 4.77, 9.91], [4.9, 1.08, 9.91], [2.73, 3.86, 11.57], [0.01, 1.99, 11.57], [4.68, 3.76, 11.57], [1.95, 2.09, 11.57], [0.0, 4.84, 13.24], [2.73, 1.01, 13.24], [2.17, 4.77, 13.24], [4.9, 1.08, 13.24], [2.73, 3.86, 14.91], [0.01, 1.99, 14.91], [4.68, 3.76, 14.91], [1.95, 2.09, 14.91], [0.0, 4.84, 16.58], [2.73, 1.01, 16.58], [2.17, 4.77, 16.58], [4.9, 1.08, 16.58], [2.73, 3.86, 18.25], [0.01, 1.99, 18.25], [4.68, 3.76, 18.25], [1.95, 2.09, 18.25], [0.0, 4.84, 19.92], [2.73, 1.01, 19.92], [2.17, 4.77, 19.92], [4.9, 1.08, 19.92], [2.73, 3.86, 21.59], [0.01, 1.99, 21.59], [4.68, 3.76, 21.59], [1.95, 2.09, 21.59], [0.0, 4.84, 23.26], [2.73, 1.01, 23.26], [2.17, 4.77, 23.26], [4.9, 1.08, 23.26], [2.75, 3.87, 24.92], [0.02, 2.04, 24.9], [4.7, 3.83, 25.0], [1.97, 2.09, 24.93], [5.43, 4.78, 26.83], [2.75, 0.98, 26.62], [2.17, 4.71, 26.62], [4.9, 1.15, 26.53], [2.79, 3.62, 28.1], [0.14, 1.94, 28.2], [4.69, 3.66, 28.55], [2.03, 1.88, 28.36], [0.11, 10.81, 6.7], [2.84, 6.74, 6.7], [2.16, 10.61, 6.59], [4.89, 6.93, 6.59], [2.73, 9.72, 8.21], [0.0, 7.83, 8.21], [4.67, 9.6, 8.2], [1.95, 7.94, 8.2], [0.0, 10.68, 9.91], [2.73, 6.86, 9.91], [2.18, 10.62, 9.91], [4.9, 6.93, 9.91], [2.73, 9.71, 11.57], [0.01, 7.84, 11.57], [4.68, 9.61, 11.57], [1.95, 7.93, 11.57], [0.0, 10.69, 13.24], [2.73, 6.86, 13.24], [2.17, 10.62, 13.24], [4.9, 6.93, 13.24], [2.73, 9.71, 14.91], [0.01, 7.84, 14.91], [4.68, 9.61, 14.91], [1.95, 7.93, 14.91], [0.0, 10.69, 16.58], [2.73, 6.86, 16.58], [2.17, 10.62, 16.58], [4.9, 6.93, 16.58], [2.73, 9.71, 18.25], [0.01, 7.84, 18.25], [4.68, 9.61, 18.25], [1.95, 7.93, 18.25], [0.0, 10.69, 19.92], [2.73, 6.86, 19.92], [2.17, 10.62, 19.92], [4.9, 6.93, 19.92], [2.73, 9.71, 21.59], [0.01, 7.84, 21.59], [4.68, 9.61, 21.59], [1.95, 7.93, 21.59], [0.0, 10.69, 23.26], [2.73, 6.86, 23.26], [2.17, 10.62, 23.26], [4.9, 6.93, 23.26], [2.73, 9.65, 24.83], [5.44, 7.8, 24.94], [4.66, 9.57, 24.89], [1.95, 7.87, 25.01], [5.39, 10.8, 26.52], [2.68, 6.78, 26.76], [2.07, 10.65, 26.38], [4.88, 6.89, 26.65], [2.72, 9.51, 27.71], [5.43, 8.11, 28.06], [4.49, 9.76, 28.06], [1.87, 8.02, 28.46], [4.92, 8.17, 49.41], [3.57, 10.12, 48.35], [0.66, 8.17, 48.12], [1.0, 10.12, 48.25], [4.97, 8.17, 46.72], [2.31, 8.18, 46.81], [0.84, 10.1, 45.3], [3.52, 8.13, 45.32], [3.58, 10.13, 45.34], [2.21, 8.17, 43.89], [4.93, 8.18, 43.94], [3.59, 10.1, 42.44], [0.9, 8.12, 42.41], [0.83, 10.13, 42.47], [4.94, 8.17, 41.02], [2.2, 8.18, 41.06], [0.87, 10.1, 39.57], [3.63, 8.12, 39.53], [3.55, 10.13, 39.6], [2.21, 8.17, 38.14], [4.93, 8.18, 38.18], [3.59, 10.1, 36.69], [0.9, 8.12, 36.66], [0.83, 10.13, 36.72], [4.96, 8.17, 35.28], [2.22, 8.16, 35.24], [0.88, 10.1, 33.83], [3.58, 8.13, 33.79], [3.59, 10.13, 33.85], [2.36, 8.18, 32.31], [5.05, 8.24, 32.47], [3.65, 10.09, 30.72], [0.77, 8.09, 31.05], [0.98, 10.14, 30.86], [4.86, 7.93, 29.86], [4.92, 0.37, 49.41], [3.57, 2.32, 48.35], [0.66, 0.37, 48.12], [1.0, 2.33, 48.25], [4.97, 0.37, 46.72], [2.31, 0.38, 46.81], [0.84, 2.31, 45.3], [3.52, 0.33, 45.32], [3.58, 2.33, 45.34], [2.21, 0.38, 43.89], [4.93, 0.38, 43.94], [3.59, 2.3, 42.44], [0.9, 0.32, 42.41], [0.83, 2.33, 42.47], [4.94, 0.38, 41.02], [2.2, 0.38, 41.06], [0.87, 2.3, 39.57], [3.63, 0.32, 39.53], [3.55, 2.33, 39.6], [2.21, 0.38, 38.14], [4.93, 0.38, 38.18], [3.59, 2.3, 36.69], [0.9, 0.32, 36.66], [0.83, 2.33, 36.72], [4.97, 0.37, 35.26], [2.22, 0.37, 35.25], [0.86, 2.29, 33.85], [3.55, 0.32, 33.8], [3.59, 2.31, 33.82], [2.3, 0.37, 32.33], [4.96, 0.3, 32.38], [3.55, 2.3, 30.85], [0.73, 0.34, 31.03], [0.86, 2.34, 31.14], [5.11, 0.62, 29.59], [4.92, 4.27, 49.41], [3.57, 6.22, 48.35], [0.66, 4.27, 48.12], [1.0, 6.22, 48.25], [4.97, 4.27, 46.72], [2.31, 4.28, 46.81], [0.84, 6.21, 45.3], [3.52, 4.23, 45.32], [3.58, 6.23, 45.34], [2.21, 4.28, 43.89], [4.93, 4.28, 43.94], [3.59, 6.2, 42.44], [0.9, 4.22, 42.41], [0.83, 6.23, 42.47], [4.94, 4.28, 41.02], [2.2, 4.28, 41.06], [0.87, 6.2, 39.57], [3.63, 4.22, 39.53], [3.55, 6.23, 39.6], [2.21, 4.28, 38.14], [4.93, 4.28, 38.18], [3.59, 6.2, 36.69], [0.9, 4.22, 36.66], [0.83, 6.23, 36.72], [4.94, 4.26, 35.24], [2.21, 4.26, 35.29], [0.87, 6.2, 33.86], [3.63, 4.23, 33.81], [3.6, 6.23, 33.82], [2.18, 4.26, 32.47], [4.84, 4.27, 32.35], [3.55, 6.12, 30.8], [0.96, 4.22, 31.08], [0.87, 6.22, 31.14], [2.07, 4.38, 29.69]], "relaxed_positions_A": [[0.11, 4.96, 6.7], [2.84, 0.89, 6.7], [2.16, 4.76, 6.59], [4.89, 1.09, 6.59], [2.73, 3.87, 8.21], [0.0, 1.98, 8.21], [4.67, 3.75, 8.2], [1.95, 2.1, 8.2], [0.0, 4.83, 9.91], [2.73, 1.01, 9.91], [2.18, 4.77, 9.91], [4.9, 1.08, 9.91], [2.73, 3.86, 11.57], [0.01, 1.99, 11.57], [4.68, 3.76, 11.57], [1.95, 2.09, 11.57], [0.0, 4.84, 13.24], [2.73, 1.01, 13.24], [2.17, 4.77, 13.24], [4.9, 1.08, 13.24], [2.73, 3.86, 14.91], [0.01, 1.99, 14.91], [4.68, 3.76, 14.91], [1.95, 2.09, 14.91], [0.0, 4.84, 16.58], [2.73, 1.01, 16.58], [2.17, 4.77, 16.58], [4.9, 1.08, 16.58], [2.73, 3.86, 18.25], [0.01, 1.99, 18.25], [4.68, 3.76, 18.25], [1.95, 2.09, 18.25], [0.0, 4.84, 19.92], [2.73, 1.01, 19.92], [2.17, 4.77, 19.92], [4.9, 1.08, 19.92], [2.73, 3.86, 21.59], [0.01, 1.99, 21.59], [4.68, 3.76, 21.59], [1.95, 2.09, 21.59], [0.0, 4.84, 23.26], [2.73, 1.01, 23.26], [2.17, 4.77, 23.26], [4.9, 1.08, 23.26], [2.75, 3.87, 24.92], [0.02, 2.05, 24.9], [4.7, 3.83, 25.0], [1.97, 2.1, 24.93], [5.43, 4.77, 26.83], [2.75, 0.99, 26.62], [2.16, 4.71, 26.62], [4.9, 1.16, 26.53], [2.78, 3.62, 28.11], [0.12, 1.94, 28.21], [4.68, 3.66, 28.54], [2.02, 1.88, 28.37], [0.11, 10.81, 6.7], [2.84, 6.74, 6.7], [2.16, 10.61, 6.59], [4.89, 6.93, 6.59], [2.73, 9.72, 8.21], [0.0, 7.83, 8.21], [4.67, 9.6, 8.2], [1.95, 7.94, 8.2], [0.0, 10.68, 9.91], [2.73, 6.86, 9.91], [2.18, 10.62, 9.91], [4.9, 6.93, 9.91], [2.73, 9.71, 11.57], [0.01, 7.84, 11.57], [4.68, 9.61, 11.57], [1.95, 7.93, 11.57], [0.0, 10.69, 13.24], [2.73, 6.86, 13.24], [2.17, 10.62, 13.24], [4.9, 6.93, 13.24], [2.73, 9.71, 14.91], [0.01, 7.84, 14.91], [4.68, 9.61, 14.91], [1.95, 7.93, 14.91], [0.0, 10.69, 16.58], [2.73, 6.86, 16.58], [2.17, 10.62, 16.58], [4.9, 6.93, 16.58], [2.73, 9.71, 18.25], [0.01, 7.84, 18.25], [4.68, 9.61, 18.25], [1.95, 7.93, 18.25], [0.0, 10.69, 19.92], [2.73, 6.86, 19.92], [2.17, 10.62, 19.92], [4.9, 6.93, 19.92], [2.73, 9.71, 21.59], [0.01, 7.84, 21.59], [4.68, 9.61, 21.59], [1.95, 7.93, 21.59], [0.0, 10.69, 23.26], [2.73, 6.86, 23.26], [2.17, 10.62, 23.26], [4.9, 6.93, 23.26], [2.73, 9.65, 24.82], [5.45, 7.8, 24.94], [4.67, 9.57, 24.89], [1.96, 7.86, 25.01], [5.4, 10.81, 26.52], [2.68, 6.78, 26.75], [2.08, 10.66, 26.38], [4.87, 6.89, 26.65], [2.75, 9.5, 27.69], [5.45, 8.11, 28.06], [4.51, 9.76, 28.07], [1.89, 8.02, 28.44], [4.89, 8.18, 49.38], [3.56, 10.13, 48.33], [0.64, 8.18, 48.1], [0.98, 10.13, 48.2], [4.97, 8.18, 46.69], [2.3, 8.18, 46.78], [0.82, 10.13, 45.28], [3.46, 8.18, 45.32], [3.59, 10.13, 45.31], [2.21, 8.18, 43.9], [4.95, 8.18, 43.83], [3.53, 10.13, 42.44], [0.75, 8.18, 42.42], [0.85, 10.13, 42.43], [4.94, 8.18, 41.01], [2.22, 8.18, 40.98], [0.81, 10.13, 39.56], [3.49, 8.18, 39.56], [3.57, 10.13, 39.56], [2.22, 8.18, 38.14], [4.94, 8.19, 38.12], [3.53, 10.12, 36.69], [0.76, 8.18, 36.69], [0.85, 10.13, 36.7], [4.94, 8.18, 35.3], [2.21, 8.18, 35.21], [0.83, 10.13, 33.84], [3.49, 8.17, 33.8], [3.57, 10.14, 33.85], [2.34, 8.19, 32.31], [5.02, 8.26, 32.47], [3.62, 10.12, 30.7], [0.73, 8.12, 31.07], [0.95, 10.15, 30.87], [4.86, 7.93, 29.85], [4.89, 0.38, 49.37], [3.56, 2.33, 48.33], [0.64, 0.38, 48.1], [0.98, 2.33, 48.2], [4.97, 0.38, 46.69], [2.3, 0.38, 46.78], [0.82, 2.33, 45.28], [3.46, 0.38, 45.32], [3.59, 2.33, 45.31], [2.21, 0.38, 43.9], [4.94, 0.38, 43.83], [3.53, 2.33, 42.43], [0.75, 0.38, 42.43], [0.85, 2.33, 42.43], [4.94, 0.38, 41.01], [2.22, 0.38, 40.98], [0.81, 2.33, 39.56], [3.48, 0.38, 39.57], [3.57, 2.33, 39.56], [2.22, 0.38, 38.14], [4.94, 0.38, 38.11], [3.54, 2.33, 36.69], [0.75, 0.37, 36.7], [0.84, 2.33, 36.7], [4.94, 0.38, 35.27], [2.21, 0.39, 35.22], [0.82, 2.32, 33.86], [3.47, 0.36, 33.82], [3.58, 2.32, 33.82], [2.27, 0.38, 32.33], [4.93, 0.31, 32.37], [3.53, 2.32, 30.88], [0.7, 0.37, 31.04], [0.84, 2.36, 31.13], [5.08, 0.63, 29.59], [4.89, 4.28, 49.37], [3.56, 6.23, 48.33], [0.64, 4.28, 48.1], [0.98, 6.23, 48.2], [4.97, 4.28, 46.68], [2.3, 4.28, 46.78], [0.82, 6.23, 45.28], [3.46, 4.28, 45.31], [3.59, 6.23, 45.31], [2.21, 4.28, 43.9], [4.94, 4.28, 43.83], [3.53, 6.23, 42.43], [0.76, 4.28, 42.42], [0.85, 6.23, 42.43], [4.94, 4.28, 41.0], [2.22, 4.28, 40.98], [0.81, 6.23, 39.56], [3.51, 4.28, 39.56], [3.57, 6.23, 39.56], [2.2, 4.28, 38.14], [4.92, 4.28, 38.11], [3.54, 6.23, 36.69], [0.82, 4.27, 36.7], [0.84, 6.23, 36.71], [4.92, 4.28, 35.25], [2.19, 4.28, 35.28], [0.82, 6.22, 33.86], [3.58, 4.27, 33.83], [3.57, 6.24, 33.82], [2.14, 4.27, 32.48], [4.81, 4.28, 32.35], [3.52, 6.15, 30.82], [0.92, 4.25, 31.08], [0.84, 6.22, 31.15], [2.06, 4.39, 29.69]], "largest_force_eV_per_A": 0.039}, "notes_on_the_results": {"warnings": ["BaTiO₃'s bare levels, and so the dipole, are those of its partly filled plane, and may be far from a real surface's. So may the line-up, where the crystals hardly bond.", "The joined cell has rearranged, moving an atom of O in BaTiO₃ by 2.6 Å, and another search could end elsewhere.", "Alone, the slab of BaTiO₃ has rearranged, moving an atom of O by 2.7 Å, much as in the joined cell. Its bare levels are that slab's, and the work is measured against it.", "The film is thin, and has vacuum above it, so one under an electrode could keep more polarisation. Where the cell is wide enough, it may have lost its field by splitting into columns that are polarised in opposite directions, in a pattern that depends on the cell and can differ between the joined cell and the film alone. The comparison with measurements had nearly rigid films, and doesn't test a freed one.", "The pairs of endings were ranked with nearly rigid films, and another could come first if its film were freed too. The standard errors don't allow for that, or for a tie."]}, "run_times": ["structure search with the learned potential PET-MAD and D3 (217 atoms): 766 s on 16 vCPUs (AMD EPYC).", "r²SCAN+rVV10 potentials and edges of a bulk crystal in our DFT code, 2 runs (5 to 8 atoms): 4 to 8 s each on 16 vCPUs (AMD EPYC, Intel Xeon).", "HSE06 band edges of a bulk crystal in our DFT code, 2 runs (5 to 8 atoms): 6 to 22 s each on 16 vCPUs (AMD EPYC).", "r²SCAN+rVV10 relaxation of a slab in our DFT code, 5 runs (105 to 217 atoms): 77 to 1,063 s each on 16 vCPUs (AMD EPYC, Intel Xeon).", "r²SCAN+rVV10 single point of a slab in our DFT code, 5 runs (105 to 217 atoms): 59 to 384 s each on 16 vCPUs (AMD EPYC, Intel Xeon).", "r²SCAN+rVV10 single point of a slab in our DFT code, 2 runs (217 atoms): 240 to 614 s each on 16 vCPUs (Intel Xeon).", "r²SCAN+rVV10 single point of a slab in our DFT code, 3 runs (105 to 112 atoms): 91 to 413 s each on 8 vCPUs (Intel Xeon).", "potentials and band edges of a bulk crystal in our DFT code, in r²SCAN+rVV10, 2 runs (5 to 8 atoms): 4 to 6 s each on 16 vCPUs (AMD EPYC).", "r²SCAN+rVV10 relaxation of a slab in our DFT code, by its own optimiser, 2 runs (105 to 217 atoms): 95 to 926 s each on 32 vCPUs (AMD EPYC, Intel Xeon).", "HSE06 band edges of InGaN₂, at listed points and over the zone, in our DFT code (8 atoms): 9 s on 16 vCPUs (AMD EPYC).", "HSE06 band edges of BaTiO₃, at listed points and over the zone, in our DFT code (5 atoms): 9 s on 16 vCPUs (AMD EPYC)."]}